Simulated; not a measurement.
{"material": "amorphous Si₆₈Y₂₅Al₇ oxide", "family": "silicate, aluminate and oxynitride glasses", "design": {"Al": 7, "Mg": 0, "Sr": 0, "La": 0, "Y": 25, "Sc": 0, "Ta": 0, "Ti": 0, "nitrogen": 0}, "nominal_atomic_percent": {"Si": 23.94, "Y": 8.8, "Al": 2.46, "O": 64.79}, "method": "One small cell of this glass, which a learned potential quenched from the melt. r²SCAN in the DFT code relaxed the atoms without spin, in a cell whose volume the potential had set, and HSE06 was run on the result. A gap lies between a cell's highest filled and lowest empty levels at Γ, so tail and defect states count. The formation energy is from the elements' crystals and O₂ and N₂ molecules, with no correction. The quench is many orders of magnitude faster than any real melt's, and the glass has no hydrogen or pores, so a deposited film may be denser or lighter. This composition may crystallise or unmix when it is really melted.", "check_against_measurements": "None of these values has been checked against measurements.", "atoms_in_the_cell": {"Al": 2, "O": 52, "Si": 20, "Y": 6}, "shows_crystalline_order": false, "formation_energy_ev_per_atom": -3.107, "r2scan_gap_ev": 4.562, "hse06_gap_ev": 5.707, "relaxation": {"converged": true, "steps": 11, "energy_change_ev": -0.205, "largest_force_left_ev_per_angstrom": 0.039}, "structure_from_the_learned_potential": {"cubic_cell_side_angstrom": 10.452, "positions_angstrom": {"Al": [[3.349, 3.167, 9.656], [4.732, 6.073, 6.212]], "O": [[8.191, 0.256, 9.862], [4.782, 3.291, 3.328], [7.828, 2.554, 7.58], [1.805, 3.953, 10.337], [0.329, 0.21, 6.285], [0.97, 7.871, 1.326], [6.455, 6.298, 6.655], [8.992, 6.95, 7.02], [8.981, 4.711, 5.676], [2.832, 9.498, 0.493], [3.524, 6.941, 7.162], [0.448, 3.216, 2.243], [7.421, 8.192, 5.237], [2.656, 4.533, 2.211], [7.563, 3.569, 10.082], [6.449, 1.204, 3.207], [3.37, 7.014, 0.234], [0.058, 5.444, 1.226], [8.608, 1.156, 5.28], [6.711, 2.904, 5.181], [2.591, 3.445, 7.963], [4.816, 6.756, 4.552], [7.227, 3.911, 2.865], [4.507, 4.376, 6.349], [0.615, 6.801, 9.434], [4.939, 9.01, 6.711], [9.213, 4.705, 8.326], [6.118, 6.785, 10.374], [3.23, 7.849, 2.637], [0.54, 0.097, 9.889], [1.742, 1.05, 1.635], [3.026, 8.573, 5.125], [5.068, 9.361, 3.572], [2.497, 9.409, 7.686], [5.885, 10.302, 1.097], [8.268, 6.77, 3.262], [0.814, 5.546, 6.817], [9.576, 1.184, 1.369], [4.136, 4.98, 9.487], [4.847, 2.657, 8.508], [8.822, 7.265, 0.442], [5.672, 10.218, 9.016], [7.222, 8.69, 7.826], [9.762, 2.299, 9.333], [5.085, 5.233, 1.515], [7.484, 9.185, 2.687], [0.247, 1.06, 3.784], [9.545, 9.228, 4.28], [6.495, 0.609, 6.594], [4.33, 2.858, 0.763], [2.76, 1.379, 9.644], [3.563, 1.755, 6.311]], "Si": [[4.001, 3.058, 7.126], [9.929, 0.244, 4.952], [2.576, 8.078, 1.198], [6.026, 9.844, 7.517], [6.303, 2.749, 3.583], [4.681, 6.045, 0.102], [4.155, 3.935, 1.98], [6.148, 10.15, 2.667], [9.693, 5.446, 6.911], [4.083, 8.116, 3.976], [0.384, 1.619, 2.309], [10.428, 6.922, 0.422], [8.273, 8.31, 3.83], [8.583, 3.32, 8.818], [7.47, 1.816, 6.179], [1.25, 4.302, 1.357], [9.598, 0.923, 10.211], [3.379, 8.539, 6.722], [7.537, 7.528, 6.72], [2.002, 0.379, 0.183]], "Y": [[2.1, 5.662, 8.469], [7.134, 8.821, 10.318], [6.022, 1.632, 10.064], [7.669, 5.383, 1.099], [1.896, 0.981, 7.458], [7.336, 5.307, 4.647]]}}, "structure_relaxed_by_dft": {"cubic_cell_side_angstrom": 10.452, "positions_angstrom": {"Al": [[3.326, 3.18, 9.693], [4.717, 6.076, 6.287]], "O": [[8.205, 0.241, 9.869], [4.785, 3.367, 3.361], [7.89, 2.528, 7.47], [1.761, 3.947, 10.363], [0.318, 0.258, 6.241], [1.042, 7.841, 1.333], [6.418, 6.306, 6.767], [8.972, 6.979, 7.284], [8.823, 4.929, 5.691], [2.865, 9.559, 0.607], [3.467, 6.951, 7.162], [0.4, 3.28, 2.311], [7.532, 7.892, 5.209], [2.633, 4.568, 2.217], [7.595, 3.449, 10.038], [6.374, 1.256, 3.016], [3.481, 7.109, 0.222], [0.022, 5.458, 1.198], [8.524, 1.01, 5.198], [6.715, 2.868, 5.109], [2.601, 3.424, 7.99], [4.859, 6.771, 4.615], [7.24, 3.927, 2.815], [4.519, 4.367, 6.388], [0.671, 6.816, 9.43], [4.913, 8.986, 6.7], [9.235, 4.642, 8.328], [6.197, 6.718, 10.358], [3.3, 7.811, 2.66], [0.555, 0.066, 9.958], [1.717, 1.159, 1.634], [3.003, 8.581, 5.128], [5.1, 9.363, 3.628], [2.483, 9.43, 7.694], [5.899, 10.125, 1.079], [8.235, 6.769, 3.103], [0.749, 5.521, 6.78], [9.557, 1.279, 1.322], [4.117, 4.986, 9.53], [4.877, 2.657, 8.555], [8.882, 7.309, 0.399], [5.659, 10.232, 8.997], [7.206, 8.755, 7.755], [9.806, 2.222, 9.22], [5.074, 5.272, 1.55], [7.538, 9.266, 2.812], [0.183, 1.034, 3.739], [9.608, 9.126, 4.31], [6.412, 0.636, 6.557], [4.311, 2.882, 0.809], [2.771, 1.379, 9.656], [3.596, 1.727, 6.369]], "Si": [[4.014, 3.041, 7.17], [9.92, 0.191, 4.922], [2.645, 8.09, 1.223], [5.971, 9.869, 7.483], [6.301, 2.779, 3.52], [4.716, 6.047, 0.115], [4.137, 3.982, 2.008], [6.156, 10.12, 2.665], [9.639, 5.497, 6.96], [4.098, 8.118, 4.021], [0.338, 1.673, 2.304], [0.031, 6.945, 0.403], [8.331, 8.255, 3.81], [8.602, 3.24, 8.757], [7.454, 1.774, 6.109], [1.224, 4.316, 1.38], [9.618, 0.914, 10.19], [3.335, 8.55, 6.728], [7.544, 7.479, 6.795], [2.012, 0.412, 0.231]], "Y": [[2.065, 5.627, 8.421], [7.156, 8.801, 10.202], [5.993, 1.622, 10.114], [7.79, 5.385, 1.064], [1.871, 1.006, 7.469], [7.2, 5.439, 4.593]]}}, "run_times": ["a learned potential's quench at 7 K/ps in LAMMPS, 4 melts to a run, 4 runs (398 to 403 atoms): 3,030 to 3,310 s each on 4 vCPUs (AMD EPYC).", "a learned potential's quench of 6 small cells in LAMMPS (82 atoms): 284 s on 4 vCPUs (AMD EPYC).", "r²SCAN relaxation, 6 runs (77 to 82 atoms): 20 to 55 s each on 16 vCPUs (AMD EPYC, Intel Xeon).", "r²SCAN single point, 6 runs (77 to 82 atoms): 7 to 10 s each on 16 vCPUs (AMD EPYC, Intel Xeon).", "HSE06 single point, 6 runs (77 to 82 atoms): 11 to 27 s each on 16 vCPUs (AMD EPYC)."]}